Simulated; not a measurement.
{"step": "HCOOH* + F* → HCOO* + HF*", "face": "Ir(100)", "method": "r²SCAN+rVV10 single points in two plane-wave PAW programs, our DFT code and VASP 6.6.1 (at 600 eV, mostly on its GW or hard potentials, with real-space projectors and from a rough start in RPBE), on a saddle and the minima on its two sides, as rev-vdW-DF2 made them from a learned potential's path. They share the slab of 80 atoms, the k-mesh and the smearing. Both values are without spin, so that they can be compared. rev-vdW-DF2 found no moment at the saddle, though r²SCAN may have a lower, magnetic state. The minima needn't be the lowest states of the reactants and products, and a star marks what is adsorbed. This tests the programs, and says nothing of the functional's own error.", "bonded": {"before": "O to 2 Ir; C to 1 Ir; O to 1 Ir; F to 1 Ir", "top": "O to 2 Ir; C to 1 Ir; O to 1 Ir; F to 1 Ir", "after": "O to 2 Ir; C to 1 Ir; O to 1 Ir"}, "top_above_the_minimum_before_it_eV": {"our DFT code": 0.059, "VASP": 0.058, "difference": "0.001 eV, of values near zero"}, "top_above_the_minimum_after_it_eV": {"our DFT code": 0.021, "VASP": 0.02, "difference": "0.001 eV, of values near zero"}, "run_times": ["r²SCAN+rVV10 single point on a slab in our DFT code, with a search for lower electronic states, 3 runs (86 atoms): 225 to 494 s each on 16 vCPUs (AMD EPYC, Intel Xeon)."]}